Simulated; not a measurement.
{"series": "The (110) films of TiSi2 (C49) with both faces ending in Si that, as cut, lies 0.40 Å above the next layer, of Si", "what_changes": "the thickness", "about": "These values are gathered from the members' own records, and the series may have further members that aren't given here. A pair of members is compared in the methods that have both. The methods disagree on it if two put it in opposite orders, each by more than any stated margin, and it's otherwise too close to tell if one is within that margin. Signs are counted likewise. A percentage is null where the mean size is within the margin. Agreement between methods doesn't show that they're right.", "quantities": [{"quantity": "the ballistic conductance per area along [001], in 1/(fΩ m²)", "methods_and_checks": ["Plane-wave DFT in VASP, for perfect, free-standing cuts through the crystal, relaxed in r²SCAN in their shortest repeat, and scaled to each other method's lattice. Sizes are nominal. The ballistic conductance counts the open channels at 300 K, and isn't a resistivity. It hasn't been checked against measurements."], "members": [{"member": "0.46 nm, of Ti2Si6", "r²SCAN": 0.729, "PBEsol": 0.785, "RPBE": 0.734}, {"member": "0.80 nm, of Ti4Si10", "r²SCAN": 0.462, "PBEsol": 0.464, "RPBE": 0.472}, {"member": "1.14 nm, of Ti6Si14", "r²SCAN": 0.28, "PBEsol": 0.267, "RPBE": 0.278}, {"member": "1.82 nm, of Ti10Si22", "r²SCAN": 0.276, "PBEsol": 0.268, "RPBE": 0.264}], "agreement": {"margin": 0.01, "all methods": {"on_each_member's_sign": {"agree": 4, "disagree": 0}, "on_each_pair's_order": {"agree": 5, "disagree": 0, "too_close_to_tell": 1}}, "PBEsol against r²SCAN": {"on_each_member's_sign": {"agree": 4, "disagree": 0}, "on_each_pair's_order": {"agree": 5, "disagree": 0, "too_close_to_tell": 1}, "mean_difference": 0.00925, "mean_absolute_difference_as_percent_of_the_mean_size": 4.5, "mean_absolute_difference_in_changes_between_members_as_percent_of_their_mean_size": 14.1}, "RPBE against r²SCAN": {"on_each_member's_sign": {"agree": 4, "disagree": 0}, "on_each_pair's_order": {"agree": 5, "disagree": 0, "too_close_to_tell": 1}, "mean_difference": 0.00025, "mean_absolute_difference_as_percent_of_the_mean_size": 1.7, "mean_absolute_difference_in_changes_between_members_as_percent_of_their_mean_size": 4.7}}}, {"quantity": "the ballistic conductance per area along [1-10], in 1/(fΩ m²)", "methods_and_checks": ["Plane-wave DFT in VASP, for perfect, free-standing cuts through the crystal, relaxed in r²SCAN in their shortest repeat, and scaled to each other method's lattice. Sizes are nominal. The ballistic conductance counts the open channels at 300 K, and isn't a resistivity. It hasn't been checked against measurements."], "members": [{"member": "0.46 nm, of Ti2Si6", "r²SCAN": 0.641, "PBEsol": 0.696, "RPBE": 0.623}, {"member": "0.80 nm, of Ti4Si10", "r²SCAN": 0.413, "PBEsol": 0.398, "RPBE": 0.397}, {"member": "1.14 nm, of Ti6Si14", "r²SCAN": 0.247, "PBEsol": 0.235, "RPBE": 0.247}, {"member": "1.82 nm, of Ti10Si22", "r²SCAN": 0.199, "PBEsol": 0.199, "RPBE": 0.197}], "agreement": {"margin": 0.007, "all methods": {"on_each_member's_sign": {"agree": 4, "disagree": 0}, "on_each_pair's_order": {"agree": 6, "disagree": 0}}, "PBEsol against r²SCAN": {"on_each_member's_sign": {"agree": 4, "disagree": 0}, "on_each_pair's_order": {"agree": 6, "disagree": 0}, "mean_difference": 0.007, "mean_absolute_difference_as_percent_of_the_mean_size": 5.5, "mean_absolute_difference_in_changes_between_members_as_percent_of_their_mean_size": 14.9}, "RPBE against r²SCAN": {"on_each_member's_sign": {"agree": 4, "disagree": 0}, "on_each_pair's_order": {"agree": 6, "disagree": 0}, "mean_difference": -0.009, "mean_absolute_difference_as_percent_of_the_mean_size": 2.4, "mean_absolute_difference_in_changes_between_members_as_percent_of_their_mean_size": 4.6}}}, {"quantity": "the excess energy over the bulk and any surplus element, for the nominal surface, as a mean of both faces, in J/m²", "methods_and_checks": ["Plane-wave DFT in VASP, for perfect, free-standing cuts through the crystal, relaxed in r²SCAN in their shortest repeat, and scaled to each other method's lattice. Sizes are nominal. The ballistic conductance counts the open channels at 300 K, and isn't a resistivity. It hasn't been checked against measurements."], "members": [{"member": "0.46 nm, of Ti2Si6", "r²SCAN": 1.84, "PBEsol": 1.86, "RPBE": 1.53}, {"member": "0.80 nm, of Ti4Si10", "r²SCAN": 1.91, "PBEsol": 1.92, "RPBE": 1.59}, {"member": "1.14 nm, of Ti6Si14", "r²SCAN": 1.87, "PBEsol": 1.88, "RPBE": 1.55}, {"member": "1.82 nm, of Ti10Si22", "r²SCAN": 1.86, "PBEsol": 1.87, "RPBE": 1.54}], "agreement": {"margin": 0.03, "all methods": {"on_each_member's_sign": {"agree": 4, "disagree": 0}, "on_each_pair's_order": {"agree": 3, "disagree": 0, "too_close_to_tell": 3}}, "PBEsol against r²SCAN": {"on_each_member's_sign": {"agree": 4, "disagree": 0}, "on_each_pair's_order": {"agree": 3, "disagree": 0, "too_close_to_tell": 3}, "mean_difference": 0.0125, "mean_absolute_difference_as_percent_of_the_mean_size": 0.7, "mean_absolute_difference_in_changes_between_members_as_percent_of_their_mean_size": 13.6}, "RPBE against r²SCAN": {"on_each_member's_sign": {"agree": 4, "disagree": 0}, "on_each_pair's_order": {"agree": 3, "disagree": 0, "too_close_to_tell": 3}, "mean_difference": -0.318, "mean_absolute_difference_as_percent_of_the_mean_size": 17.0, "mean_absolute_difference_in_changes_between_members_as_percent_of_their_mean_size": 13.6}}}]}